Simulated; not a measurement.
{"formula": "LaPt2Ge3", "space_group": "I4/mmm", "property": "Bader charges", "method": {"name": "r²SCAN, with Bader's analysis of the density", "program": "our DFT code", "known_error": "In our tests on over 100 crystals, our DFT code's and VASP's mean charges of an element differed by 0.01 e in the median, and by about 0.3 e at most, in perchlorates, where our DFT code's match a calculation with all the electrons."}, "notes": ["Sites are numbered by element in the order of the structure's list, and are given only where an element's atoms differ by 0.05 e or more.", "A Bader charge is not an oxidation state: in a salt it's usually smaller, and in an alloy it also counts how the atoms share the space.", "Our own script averages the atoms' charges, and gives any maximum of the density on a bond between two like atoms of a non-metal or metalloid to those atoms.", "Electrons between the atoms, as in an electride, count as an atom's unless the density has a maximum there.", "The values leave out spin–orbit coupling."], "values": {"mean_charges_e": {"La": 1.63, "Pt": -1.07, "Ge": 0.17}, "charges_of_unlike_sites_e": {"Pt1": -0.89, "Pt2": -1.25, "Ge1": 0.23, "Ge2": 0.14}, "mean_basin_volumes_Å3": {"La": 20.8, "Pt": 22.4, "Ge": 17.7}}, "structure": {"cell": {"a": 4.313, "c": 25.508}, "sites": [["La", "4e", 0, 0, 0.1499], ["Pt", "4d", 0, 0.5, 0.25], ["Pt", "4e", 0, 0, 0.402], ["Ge", "4e", 0, 0, 0.304], ["Ge", "8g", 0, 0.5, 0.0484]], "relaxed_in": "r²SCAN", "starting_structure": "a guess, made by putting other elements into a known structure and scaling its cell"}, "ground_state": {"method": "r²SCAN", "program": "our DFT code", "energy_above_hull_meV_per_atom": 75, "magnetic_order": "none"}, "run_times": {"this_property": ["Our DFT code, r²SCAN single point with Bader charges (12 atoms, 400 k-points): 56 s on 4 vCPUs (Intel Xeon)."]}}